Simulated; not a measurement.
{"property": "ideal tensile strength", "host": "Ag3Sn", "host_structure": "D0a", "load": "tension along [1 0 0]", "series": ["Ideal strengths of D0a Ag3Sn", "The ideal strength of D0a crystals in tension along [1 0 0]"], "definition": "The crystal is stretched along [1 0 0], which is z, with its atoms and the other five stresses relaxed. The x axis is along [0 1 0]. The ideal strength is the first peak of the true stress against the engineering strain, along a path that keeps the cell's periodicity and the symmetry that the load leaves. It is an upper bound for a crystal with no defects, and real ones usually fail far below it.", "method": "r²SCAN, PBEsol and RPBE each relaxed the crystal and followed its own path, in VASP 6.6.1 (a patched build), in a cell of 8 atoms with 648 k-points and Methfessel–Paxton smearing of 0.2 eV. All values are from plane waves to 600 eV and the PAW datasets Ag_sv_GW and Sn_d_GW. Stresses were corrected for the basis's Pulay stress. An optimiser of ours relaxed whatever the load's symmetry leaves free, until what was left should change the stress by about 1% or 0.02 GPa, though a point, even the peak, can be some 6% high where the crystal is about to give way. The highest point was then nudged, within that symmetry, and relaxed again more tightly. A fall of under 2% or 0.12 GPa isn't counted as a peak. The peak is the highest calculated point, so its strain can be off by half a step, and its stress can be about 2% low. The runs had no spin. r²SCAN's path was tested near its highest stress, and further back if it was unstable there. The test took the phonons by finite displacements (Phonopy), at the 4 wavevectors of a supercell of 32 atoms with 64 k-points, and long waves in every direction from the elastic constants under that stress. It misses instabilities at other wavevectors, and any that has healed by that strain. Wavevectors are in the conventional cell's reciprocal vectors. There is no spin–orbit coupling, zero-point motion or temperature.", "known_errors": "On the cases calculated so far, the main method missed its check against published measurements, most of them taken from abstracts or at second hand: the limit in tension should be at least the strength of the best whiskers, nanowires and sheets, and was 2.4 times that at the median of 31 axes. But it was over 10% below in 5, mostly fcc metals along [1 1 0], whose measurements are themselves doubtful. Over all, the order was right in 84% of the pairs whose measurements differ by over 30%. In a sample of cases, a finer k-mesh with less smearing moved most peaks by under 1%, but several metals' by up to 7%. Where a curve pauses, the mesh can also decide whether that pause counts as the first peak, and so change the value severalfold. Single points in a second code, our DFT code, on the same structures gave most peak stresses within 2%, and all over 1 GPa within 6%. A metal's first slope is less certain than its peak. ", "peak_stress_GPa": {"r2SCAN": 2.75, "PBEsol": 3.17, "RPBE": 2.12}, "agreement": "The methods span 1.05 GPa, or 39% of their mean size.", "strain_at_the_peak_percent": {"r2SCAN": 9.3, "PBEsol": 10.0, "RPBE": 9.4}, "how_the_path_ends": {"r2SCAN, PBEsol and RPBE": "The stress passes through a smooth peak."}, "earlier_instability": "In r²SCAN no tested phonon or long wave is clearly unstable at a strain of 8.8%, where the stress is 98% of its highest.", "peak_stress_over_modulus_under_this_load_r2SCAN": 0.04, "unstrained_crystal": {"space_group": "Pmmn (59)", "conventional_cell_to_which_the_indices_refer": {"r2SCAN": {"a_ang": 6.041, "b_ang": 4.814, "c_ang": 5.19}, "PBEsol": {"a_ang": 5.95, "b_ang": 4.762, "c_ang": 5.133}, "RPBE": {"a_ang": 6.18, "b_ang": 4.938, "c_ang": 5.313}}, "modulus_under_this_load_from_the_elastic_constants_r2SCAN_GPa": 68, "the_same_from_a_parabola_through_the_path's_first_three_points_r2SCAN_GPa": 72, "structure_r2SCAN": {"cell_ang": [[4.814, 0.0, 0.0], [0.0, 0.0, 6.041], [0.0, -5.19, 0.0]], "atoms_ang": ["Ag 2.407 -3.499 0.000", "Ag 0.000 -1.691 3.020", "Ag 0.000 -4.342 1.514", "Ag 0.000 -4.342 4.527", "Ag 2.407 -0.848 1.506", "Ag 2.407 -0.848 4.534", "Sn 0.000 -1.718 0.000", "Sn 2.407 -3.472 3.020"]}}, "path_r2SCAN": {"columns": ["strain_percent", "stress_GPa", "energy_meV_per_atom", "volume_change_percent", "strain_along_x_percent", "strain_along_y_percent", "the_Ag–Ag_bond_that_stretches_most_ang"], "rows": ["0.0 | 0.0 | 0.0 | 0.0 | 0.0 | 0.0 | 3.013", "1.0 | 0.66 | 0.4 | 0.3 | -0.3 | -0.4 | 3.043", "2.5 | 1.45 | 2.3 | 0.7 | -0.7 | -1.0 | 3.089", "5.0 | 2.26 | 7.9 | 1.2 | -1.3 | -2.3 | 3.166", "7.5 | 2.56 | 14.6 | 1.7 | -1.7 | -3.8 | 3.244", "8.8 | 2.7 | 18.2 | 1.9 | -2.1 | -4.3 | 3.284", "9.3 | 2.75 | 19.8 | 2.0 | -2.2 | -4.6 | 3.298", "10.0 | 2.69 | 22.1 | 2.0 | -2.4 | -5.0 | 3.323", "12.5 | 1.93 | 28.4 | 1.9 | -2.7 | -7.0 | 3.399"]}, "tests_of_stability_r2SCAN": {"columns": ["strain_percent", "lowest_phonon", "stiffness_of_the_softest_long_wave_GPa"], "rows": ["8.8 | 0.98 THz at q = (0.5, 0, 0.5) | 4.4"]}, "path_PBEsol_strain_percent_and_stress_GPa": "0.0 -0.01; 1.0 0.73; 2.5 1.63; 5.0 2.66; 7.5 2.99; 8.8 3.11; 9.4 3.16; 10.0 3.17; 10.6 3.1; 11.2 2.93; 12.5 2.5", "path_RPBE_strain_percent_and_stress_GPa": "0.0 0.01; 1.0 0.52; 2.5 1.16; 5.0 1.82; 7.5 2.01; 8.1 2.08; 8.8 2.12; 9.4 2.12; 10.0 2.11; 10.3 2.09; 10.6 2.04; 11.2 1.86; 12.5 1.44", "at_the_highest_stress_r2SCAN": {"space_group": "Pmmn (59)", "stresses_xx_yy_zz_yz_xz_xy_GPa_tension_positive": [-0.01, 0.01, 2.75, 0.0, 0.0, 0.0], "bonds_in_the_cell_with_their_lengths_unstrained_and_here_ang": ["2 Ag–Ag: 3.01 to 3.30", "4 Ag–Sn: 3.02 to 3.30", "2 Ag–Ag: 3.03 to 3.30", "4 Ag–Ag: 2.95 to 2.96", "4 Ag–Sn: 3.03 to 3.02", "8 Ag–Ag: 2.97 to 2.96", "4 Ag–Ag: 2.94 to 2.93", "4 Ag–Sn: 2.99 to 2.97", "8 Ag–Sn: 2.97 to 2.95", "4 Ag–Sn: 2.98 to 2.93", "4 Ag–Ag: 3.05 to 2.99"], "structure": {"cell_ang": [[4.707, 0.0, 0.0], [0.0, 0.0, 6.601], [0.0, -4.952, 0.0]], "atoms_ang": ["Ag 2.353 -3.360 0.000", "Ag 0.000 -1.592 3.300", "Ag 0.000 -4.081 1.652", "Ag 0.000 -4.081 4.949", "Ag 2.353 -0.871 1.649", "Ag 2.353 -0.871 4.952", "Sn 0.000 -1.549 0.000", "Sn 2.353 -3.404 3.300"]}}, "run_times": ["r²SCAN relaxation of the crystal, in VASP (8 atoms): 1,556 s on 32 vCPUs (AMD EPYC).", "r²SCAN relaxations along the path, in VASP, 3 runs (8 atoms): 683 to 1,777 s each on 32 vCPUs (AMD EPYC).", "r²SCAN phonons and stiffness of the unstrained crystal, in VASP (32 atoms): 25,484 s on 32 vCPUs (AMD EPYC).", "r²SCAN phonons and stiffness of the strained crystal, in VASP (32 atoms): 22,453 s on 32 vCPUs (AMD EPYC).", "PBEsol relaxation of the crystal, in VASP (8 atoms): 314 s on 32 vCPUs (AMD EPYC).", "PBEsol relaxations along the path, in VASP, 2 runs (8 atoms): 1,224 to 1,450 s each on 32 vCPUs (AMD EPYC).", "RPBE relaxation of the crystal, in VASP (8 atoms): 453 s on 32 vCPUs (AMD EPYC).", "RPBE relaxations along the path, in VASP, 3 runs (8 atoms): 703 to 1,293 s each on 32 vCPUs (AMD EPYC)."]}